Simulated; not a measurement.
{"material": "F-43m ZnTe(110) on P-3m1 GeSb₄Te₇(0001)", "family": "junctions of semiconductors and insulators", "design": {"substrate": "GeSb4Te7", "film": "ZnTe", "fit": 1}, "method": "Our DFT code. r²SCAN+rVV10 with PAW at 480 eV and a dipole correction, on two stoichiometric slabs that meet at one interface, in vacuum. A metal's slab is about 12 Å thick, and another's about 18 to 22 Å, or less in the densest crystals. The learned potential PET-MAD, with D3, thins the strained film, relaxes each slab's far face, and searches the placings of a few stored endings. It moves a magnetic metal, and some other magnets, only as a whole, and those thin as a usual metal does. For up to three pairs of endings, DFT then relaxes up to 6 Å on each side of the interface, with the rest of the film rigid, and the same atoms of each slab alone. The values are those of the pair with the highest work of separation less the cost of its two cuts, which is the potential's less what the bare slabs gain in DFT. Band edges are the unstrained bulk crystals' in HSE06, plus spin–orbit shifts from r²SCAN in VASP where an element is as heavy as Cu (in a magnet, only with Se, Br, Te or I). They are lined up by the atoms' potentials in each slab's middle, and followed to the interface along any field there. Where a metal's carriers enter r²SCAN's own bands, they are read just behind the relaxed atoms. The crystals were relaxed once beforehand in VASP's r²SCAN+rVV10, and PET-MAD ranked their faces.", "check_against_measurements": {"summary": "The valence offsets were compared with published measurements on 103 pairs, whatever face was measured, and the conduction offsets on 40, many of them derived from measured gaps. They were 0.91 and 0.93 eV off (root mean square). Half of the valence offsets were within 0.38 eV, but 19 missed by over 1 eV, and the worst by 3.9 eV. Sorted afterwards, those with a face that is said to be made neutral by a partly filled plane, or with a warning of a field, did no better than predicting no change, and those with a gap of over 6 eV were about 1.2 eV off. The work and the dipole are unchecked. About a fifth of the library was added after this comparison: most of its magnets, ordered alloys and semimetals, every crystal of over 24 atoms, and those with Pr, Nd or a noble gas.", "properties": {"valence offset": {"bar": "missed, with a mean error in a change of 0.92 eV, against a bar of 0.35 and 1.76 for predicting no change", "least_change_taken_as_resolved": "0.95 eV"}, "conduction offset": {"bar": "missed, with a mean error in a change of 0.70 eV, against a bar of 0.35 and 1.42 for predicting no change", "least_change_taken_as_resolved": "0.95 eV"}}}, "known_limit": "Our DFT code often warns that a k-mesh, which is shifted off Γ, lacks the crystal's symmetry. For 107 bulk crystals with that warning, the HSE06 gaps were within 0.1 eV of VASP's. Its effect on the slabs is untested.", "no_result": "The band edges of bulk GeSb₄Te₇ couldn't be calculated, so no DFT was run on the interface. The electrons did not reach self-consistency.", "run_times": ["r²SCAN+rVV10 potentials and edges of a bulk crystal in our DFT code, 2 runs (2 to 12 atoms): 4 to 17 s each on 16 vCPUs (AMD EPYC).", "HSE06 band edges of a bulk crystal in our DFT code, 2 runs (2 to 12 atoms): 26 to 36 s each on 16 vCPUs (AMD EPYC, Intel Xeon).", "structure search with the learned potential PET-MAD and D3 (228 atoms): 324 s on 16 vCPUs (Intel Xeon)."]}